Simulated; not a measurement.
{"reaction": "WOF4 + HN(CH3)2 → WO(N(CH3)2)F3 + HF", "what": "Protolysis in the gas: the N(CH3)2 of HN(CH3)2 takes the place of F on W, and that leaves with its H.", "about": "One reaction of two uncharged molecules in the gas. The first is a precursor for atomic layer or chemical vapour deposition, a fragment of one or the product of its earlier exchanges, and the other a co-reactant, etchant, by-product or radical that it may meet. Such reactions run where doses overlap, and are only analogues of those on a surface. The reaction was listed by rule, so the same pair may react faster in another way, and its molecules may never have been made. Each is taken as a monomer, though some, such as BH3 and many of Al's, dimerise. Formulas show which atoms are joined, and no multiple bonds.", "method": {"program": "PySCF 2.15.1, in Gaussian basis sets with density fitting. Elements beyond Kr have scalar-relativistic core potentials, and lighter ones no relativity.", "search": "The learned potential OrbMol-v2 searched each molecule's shapes, conformers and spins. It sought the path from random guesses with the bonds half made, and by drawing the free molecules together, and followed each saddle down on both sides. Isomers of one complex are taken to interconvert freely.", "structures": "The lowest few forms of each molecule and the lowest path's saddles were relaxed in ωB97X-D3(BJ), in def2-TZVP with def2-SVP on C and H. So were that path's intermediates, and the reactants' complex and the deepest one where the potential binds them by over 34 kJ/mol, in one whole spin. That functional also gave the harmonic vibrations (by finite differences), the dipoles, the Mayer bond orders and the Hirshfeld charges, whose free atoms are spherical, spin-restricted Hartree–Fock ones.", "energies": "Single points on those structures in def2-TZVPD, with no counterpoise correction. ωB97M-V is the main method, and each molecule has the spin that is lowest in it. Open shells are unrestricted, and so is a singlet saddle, pair's complex or molecule with a partly filled d shell, where ωB97X-D3(BJ) finds that lower. Those states were tested for stability only in that functional, from which the others start. The d⁰ molecules of Cr, Ru and Os were tested too, unless a doubt says otherwise, but are taken as open shells only where all four functionals prefer that by 8 kJ/mol or more, since exact exchange favours it. Other singlet molecules are restricted and untested. r²SCAN has no exact exchange, and usually puts barriers too low. Spin–orbit coupling is left out, but for the levels of free O, OH and halogen atoms, which are from separate first-order PBE0 runs in our DFT code.", "CCSD(T)": "On restricted Hartree–Fock orbitals with a frozen core, in def2-TZVPP, plus MP2's change on going to def2-QZVPP. It isn't extrapolated to a complete basis. Transition metals' outer s and p shells, and the d shells of Ga to Br and In to I, are correlated in these valence bases with no counterpoise correction, which overbinds their saddles and complexes (by up to 26 kJ/mol, or 39%, in a few tests in MP2).", "thermal_terms": "Ideal gases at 1 bar, of rigid rotors with unscaled harmonic vibrations, each in one conformer. The entropy of modes under about 100 cm⁻¹ is damped by Grimme's formula. All the methods share these terms.", "rates": "Transition-state theory from the free reactants over each saddle, with Eckart's tunnelling. That is in series with their meeting, as hard spheres 5 Å across, and with the products' parting, by detailed balance with such a meeting (or for a single product, with its falling apart at kT/h). They're forward rates, in the limit of high pressure, with any complex in a steady state. An error of 10 kJ/mol changes one eightfold at 300 °C. The shared entropies' error can be tenfold too, and isn't in the spread."}, "known_errors": ["Against measurements on small molecules, ωB97M-V missed three of our five marks. Its reaction enthalpies are off by 7 kJ/mol on average (8%) in 27 cases with no transition metal, which passed, and by 20 (24%) in 14 with one, which missed. Its 16 rates of abstraction are off threefold on average, which passed. Its 12 other rates are off twentyfold, and their changes between like cases by 106%, which missed. The worst are its only two of transition metals: Ti(NMe2)4 with NH3 is ten million times too slow, for no known reason, and Fe(CO)4 with H2, which changes spin, 20,000 times too fast. Its 20 activation energies are off by 7 kJ/mol (42%), which missed. In that order CCSD(T), which lacks that Ti case, is off by 6%, 16%, elevenfold, eightfold and 21%. Four more cases have no calculated rate. Nearly all the rates are of silanes and germanes, and none is of Mo, W, Ru, Rh or Ir, nor of an exchange between centres, a silylation, an addition to an oxo or a transfer of O.", "In 47 random cases with a rate, most of them small, a separate search from other random starts gave one over ten times higher in 1 (2%), by 300,000 times, and over ten times lower in 2.", "DFT refines only the potential's lowest saddle for a stage, unless that fails. "], "molecules": {"WOF4": {"spin": "singlet", "reacting_bonds": ["W–F 1.85 Å, order 1.02"], "charges_e": ["W +1.01"], "dipole_D": 0.39, "symmetry_number": 4}, "HN(CH3)2": {"spin": "singlet", "reacting_bonds": ["H–N 1.01 Å, order 0.98"], "dipole_D": 1.07, "symmetry_number": 1}, "WO(N(CH3)2)F3": {"spin": "singlet", "reacting_bonds": ["W–N 1.90 Å, order 1.28"], "charges_e": ["W +0.88"], "dipole_D": 5.59, "symmetry_number": 1}, "HF": {"spin": "singlet", "reacting_bonds": ["H–F 0.93 Å, order 0.97"], "dipole_D": 1.9, "symmetry_number": 1}}, "reaction_enthalpy_at_298_K_kJ_mol": {"ωB97M-V": 28.3, "PW6B95-D3(BJ)": 20.8, "PBE0-D3(BJ)": 18.8, "r²SCAN-D4": 30.0, "CCSD(T)": 12.4, "range": "17.6 kJ/mol, 80% of their mean size", "signs": "agree"}, "of_which_zero_point_kJ_mol": -9.1, "reaction_entropy_at_298_K_J_mol_K": -11.3, "ωB97M-V_reaction_free_energy_at_1_bar_kJ_mol": {"100 °C": 33.1, "200 °C": 34.9, "300 °C": 36.7, "400 °C": 38.4}, "paths": [{"whole_spin": "singlet", "tries": 192, "path": "The lowest found. A lower one may exist.", "stages": [{"saddle_between": "the reactants' complex and the products' complex, by descents in DFT", "imaginary_mode_cm-1": "62i", "enthalpy_over_the_free_reactants_at_298_K_kJ_mol": {"ωB97M-V": 21.7, "PW6B95-D3(BJ)": 21.6, "PBE0-D3(BJ)": 20.4, "r²SCAN-D4": 20.8, "CCSD(T)": 11.8, "range": "9.9 kJ/mol, 51% of their mean size", "signs": "agree"}, "of_which_zero_point_kJ_mol": -1.0, "entropy_at_298_K_J_mol_K": -158.8, "parting": ["W–F 2.55 Å, order 0.17", "H–N 1.89 Å, order 0.07"], "forming": ["W–N 1.98 Å, order 1.00", "H–F 0.96 Å, order 0.86"], "charge_on_the_first_reactants_atoms_e": -0.16, "structure_Å": "W 0.00 0.00 0.00; F 0.78 -0.56 1.60; F -0.78 1.16 -1.25; F 1.66 0.78 -0.34; F -0.29 2.20 1.26; O -0.07 -1.42 -0.88; C -2.90 -0.39 0.27; H -3.78 0.13 0.66; H -2.80 -0.12 -0.79; H -3.06 -1.47 0.34; N -1.70 0.02 1.02; H -1.16 1.81 1.27; C -1.84 -0.23 2.46; H -1.91 -1.32 2.66; H -2.76 0.25 2.83; H -0.98 0.16 3.01"}], "lowest_complexes_found": [{"what": "the reactants' complex", "enthalpy_over_the_free_reactants_at_298_K_kJ_mol": {"ωB97M-V": -123.0, "PW6B95-D3(BJ)": -117.7, "PBE0-D3(BJ)": -115.3, "r²SCAN-D4": -118.3, "range": "7.7 kJ/mol, 6% of their mean size", "signs": "agree"}, "entropy_at_298_K_J_mol_K": -170.9, "parting": ["W–F 1.87 Å, order 0.96", "H–N 1.02 Å, order 0.95"], "forming": ["W–N 2.41 Å, order 0.31", "H–F 2.53 Å, order 0.00"], "charge_on_the_first_reactants_atoms_e": -0.23}]}], "rates": {"°C": [100, 200, 300, 400], "log10_rate_constant_cm3_per_molecule_and_s": {"ωB97M-V": [-17.8, -16.9, -16.3, -15.9], "PW6B95-D3(BJ)": [-17.8, -16.9, -16.3, -15.9], "PBE0-D3(BJ)": [-17.6, -16.8, -16.2, -15.8], "r²SCAN-D4": [-17.6, -16.8, -16.3, -15.8], "CCSD(T)": [-16.4, -15.8, -15.4, -15.1], "range": [1.4, 1.1, 0.9, 0.8]}, "ωB97M-V_log10_chance_per_collision": [-8.3, -7.5, -7.0, -6.6], "ωB97M-V_limited_at_300_°C_by": "a saddle", "ωB97M-V_tunnelling_factor_at_the_highest_saddle": [1.0, 1.0, 1.0, 1.0]}, "run_times": ["search over shapes, conformers and spins, with the learned potential OrbMol-v2, 4 runs (2 to 14 atoms): 12 to 47 s each on 4 vCPUs (AMD EPYC).", "ωB97X-D3(BJ) relaxations and vibrations, and single points in four functionals, in PySCF, 2 runs (6 to 14 atoms): 185 to 1,058 s each on 8 vCPUs (AMD EPYC, Intel Xeon).", "ωB97X-D3(BJ) relaxations and vibrations, and single points in four functionals, in PySCF, 2 runs (2 to 10 atoms): 10 to 95 s each on 4 vCPUs (AMD EPYC).", "search for a reaction's path, with the learned potential OrbMol-v2, 2 runs (16 atoms): 395 to 409 s each on 16 vCPUs (AMD EPYC, Intel Xeon).", "ωB97X-D3(BJ) saddle search and vibrations, and single points in four functionals, in PySCF (16 atoms): 4,956 s on 8 vCPUs (AMD EPYC).", "ωB97X-D3(BJ) relaxation of a complex, its vibrations, and single points in four functionals, in PySCF (16 atoms): 1,297 s on 8 vCPUs (AMD EPYC).", "CCSD(T) in a triple-zeta basis, and MP2 in that and a quadruple-zeta one, in PySCF, 2 runs (14 to 16 atoms): 2,846 to 4,974 s each on 32 vCPUs (AMD EPYC).", "CCSD(T) in a triple-zeta basis, and MP2 in that and a quadruple-zeta one, in PySCF (6 atoms): 486 s on 8 vCPUs (AMD EPYC).", "CCSD(T) in a triple-zeta basis, and MP2 in that and a quadruple-zeta one, in PySCF, 2 runs (2 to 10 atoms): 4 to 91 s each on 4 vCPUs (AMD EPYC)."]}